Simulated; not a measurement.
{"film": "amorphous InGaZnO₄ of low density (5.53 g/cm³)", "defect": "one added O", "series": "Added O atoms in amorphous InGaZnO₄ of low density (5.53 g/cm³), from site to site", "method": "Plane-wave PAW DFT in our DFT code, at the one k-point (¼, ¼, ¼) and at the film's own fixed lattice. r²SCAN found the structures, with the middle of a smooth cutoff at 330 eV in the searches and then at 540 eV. HSE06, DD-PBE0 and HISS are single points at those structures, at 510 eV. DD-PBE0 has 1/ε∞ = 0.292 of exact exchange, by the film's calculated ε∞, and HISS is a double range-separated hybrid. An even number of electrons was relaxed without spin, and then tested for a lower magnetic state in r²SCAN, but in the hybrids only at a peroxide's saddles with a narrow gap. \"HSE06, relaxed\" is no single point, but has each structure converged again in HSE06. At each charge DFT relaxed starting structures about the site. Where a first round of those gave a form of the wanted sort, with an even number of electrons, a learned potential proposed more. The lowest form of that sort was taken, which needn't be the lowest in the cell. Where hops were searched, it then settled, step by step, into any lower minimum that it reaches with its charge kept, either over less than 0.2 eV or, if that minimum is no hop away, by a way no higher than its lowest hop. The film wasn't annealed about it. At −2 the added O is an oxide ion like the rest, and is taken to be the one that is left over when all O are matched to the perfect film's sites by the least movement. At 0 two O are bonded, as a peroxide. The first starts lay within about 3.5 Å of the chosen O, and were followed wherever they relaxed to. The charge −1, which has one hole within 4.2 Å of the added O, was searched from their forms. A single hole counts as trapped if two atoms have at least 0.45 of its spin in r²SCAN, by Hirshfeld's moments. r²SCAN tends to spread a hole, and to distort the film too little about it. It may find none where a hybrid would, and the hybrids' single points may bind one too weakly. That, or a missed form, would make the correlation energy U too low. So a hole was also relaxed in HSE06 directly, with the metals pushed back from one O near the defect, and the spin set there. It began from r²SCAN's lowest minimum, or from the form with no hole, and r²SCAN's starts may include its result. In \"HSE06, relaxed\", levels and comparisons between sites take the lower of the two forms, unless that hole went over 4.2 Å away. Where it's over 0.1 eV the lower, those comparisons leave out the other methods' values that involve this charge, as a film's means always do. They leave out those values in every method where HSE06's hole didn't stay at the defect, and r²SCAN's lies over 0.2 eV above one that spread or went elsewhere. A hop moves the defect by over 1.5 Å, or changes which anions are bonded to each other. It keeps its charge all the way, and in r²SCAN has a barrier back of at least 0.15 eV. Ways on which the charge leaves for a band weren't aimed at, and don't count. An oxide ion often moves by pushing on the next, so any O within 3 Å of it may make that move. But where the spare's own place moves no more than 1.5 Å, it's called a rearrangement, and isn't ranked among the ion's hops. A peroxide's paths were searched without spin, so a lower one on which its two holes part would be missed. A hop's barrier is r²SCAN's highest saddle over the start, with no zero-point energy or correction for images. Where it has several, those within 0.1 eV of that one were tested too, and some lower ones, as where its prefactor is large. So was every saddle at which a peroxide's bond is over 1.6 Å long, or shared with a third O, as the hybrids raise those. Its rate adds the waiting time over any of them that lengthens the wait by a quarter or more in some method. An untested one may still be the slowest. A rate is along that one way, and counts no time in any minimum but the start. A hop's end may fall further. A single hop may be undone, so these aren't the activation energies of diffusion. Climbing-image nudged elastic bands (NEBs) ran towards the likeliest neighbouring minima. A saddle was sought at each hump, and any that converged was relaxed down both sides, until saddles, or NEBs with no hump, joined the two ends, or a few rounds had run. The lowest hops found are given, with each sort of end in turn. Rates are from harmonic transition-state theory with quantum modes and no thermal expansion, times Skodje and Truhlar's tunnelling factor for a parabolic barrier. A prefactor is one saddle's rate divided by exp(−barrier/kT), so it includes the zero-point energy, which the barrier leaves out. Every method's rate has r²SCAN's prefactor, in which any other mode within 15 cm⁻¹ of zero counts as 15. The modes are the whole cell's, at the lower cutoff. Structures and charges are r²SCAN's. A way that was still unjoined after a few rounds of NEBs was dropped, unless those put it under every joined hop, in which case more were run. In, Ga and Zn count as bonded to O, F or N within 2.65, 2.35 and 2.5 Å, and to Cl within 0.35 more. Two anions are bonded within 2.1 Å, or 2.3 with Cl. A metal's count of O leaves out an added O₂. Its bond to O is broken or made if it passes that length by 0.15 Å on both sides.", "film's_making": "The film is modelled by 8 cubic, periodic and stoichiometric cells of 168 atoms, with no surface and no hydrogen of their own. A learned potential cooled each from a melt, at 10 K/ps from 1,900 to 700 K, in a swollen box that it then released, which left it less dense, with wider voids. r²SCAN relaxed the cells to zero pressure, though a cube keeps a shear stress of about 1 GPa, and aged them: it put a vacancy (neutral, and +2) or a proton at each O, or a hydride beside each metal atom, relaxed, undid that and relaxed again, and kept any form that was over 0.04 eV lower with no O–O or metal–metal bond. A wider search can still find lower ones. A sputtered or ALD film isn't made so, and its structure may differ.", "known_errors": "At 14 sites of seven such defects in two compositions, r²SCAN's search was repeated with about twice the starts and paths. Two, of F and Cl in an O's place, found lower starts and hadn't ended. Of the others' 14 lowest barriers, eight stayed within 0.05 eV, and six fell, by 3 to 23%, so a lower hop is often missed. Converged again in cells four times as large, in r²SCAN at the lower cutoff, 13 barriers moved by 0.06 eV (root mean square; 4% of their mean), and one of them by about 20%. Another, which moves 26 atoms, didn't converge there. At the same structures, 94 r²SCAN barriers, none of them O₂'s, differed in VASP by 0.05 eV (root mean square; 4% of their mean), and the oxide ion's by 9%. Against the RPA at the same structures, 131 barriers of F, Cl, N₂ and the oxide ion differed by 8% in r²SCAN, 4% in HSE06, 5% in DD-PBE0 and 14% in HISS (root mean squares, over their mean of 1.3 eV). But 31 of a peroxide were on average 5% under the RPA's in r²SCAN, and 28% over it in HSE06, 33% in DD-PBE0 and 55% in HISS. These defects' prefactors weren't tested, and nor was the harmonic approximation.", "lab_check": "We know of no measured barrier or rate that is surely this defect's, so these values are unchecked.", "cell": {"atoms": "In24 Ga24 Zn24 O96", "side_Å": 13.13, "film's_density_g/cm³": 5.53}, "site": "cell 3, site 116, an O that was chosen at random, apart from its cell's others", "charges": [{"charge": "−2", "start": {"it_is": "an oxide ion", "its_anions": [{"atom": "O", "its_metals_(and_how_many_O_each_has)": "Zn at 1.90 Å (4 O), Ga at 1.92 Å (5 O), Zn at 2.03 Å (4 O)", "Bader_charge_e": -1.29}]}, "other_charges'_lowest_forms,_with_electrons_at_the_conduction_edge": {"0": {"away_Å": 6.4, "over_this_start,_with_that_move_but_no_barrier_eV": {"r²SCAN": 2.78, "HSE06": 3.14, "DD-PBE0": 4.06, "HISS": 3.99, "HSE06, relaxed": 3.17}}, "−1": {"away_Å": 0.2, "over_this_start,_with_that_move_but_no_barrier_eV": {"r²SCAN": 0.99, "HSE06": 1.61, "DD-PBE0": 2.15, "HISS": 2.14, "HSE06, relaxed": 1.52}}}, "search": "64 relaxations at neighbouring places, 31 NEBs and 32 saddles, some of which may be the same", "hops": [{"hop": "the spare oxide ion moves on", "the_spare's_place_moves,_whichever_O_takes_it,_by_Å": 3.92, "saddles_on_the_way": 3, "film's_change": {"furthest_move": "O by 2.00 Å", "move_over_0.5_Å": "4 O and 3 Zn", "bonds_broken": "1 In–O, 2 Ga–O and 3 Zn–O", "bonds_made": "1 In–O, 1 Ga–O and 2 Zn–O"}, "saddle": {"its_unstable_mode_moves_most": "Zn", "moving_O's_metals": "Ga at 1.85 Å (4 O), Zn at 1.91 Å (4 O), Zn at 2.11 Å (4 O)", "atoms_within_3.5_Å_of_the_moving_O_xyz": "O 0.00 0.00 0.00; Ga 0.00 0.70 1.72; Zn 0.73 -0.53 -1.69; Zn -0.68 1.93 -0.53; Zn -1.31 -2.14 0.36; O -1.65 1.53 1.29; O -0.74 -0.08 -3.03; O 1.96 0.82 -2.37; O -2.13 -1.38 1.96; O 0.37 -0.38 3.17; O 0.95 2.19 2.22; O -2.04 -2.04 -1.53; O 0.93 3.12 -0.86; O 2.84 1.79 0.48; O -2.11 2.02 -1.76; In -2.69 0.00 -2.10; O 0.80 -2.38 -2.32", "imaginary_wavenumber_cm⁻¹": 61}, "end": {"it_is": "an oxide ion", "its_anions": [{"atom": "O", "its_metals_(and_how_many_O_each_has)": "Zn at 1.93 Å (4 O), Zn at 1.99 Å (4 O), In at 2.07 Å (5 O)", "Bader_charge_e": -1.26}]}, "end_over_the_start_eV": {"r²SCAN": 0.96, "HSE06": 1.03, "DD-PBE0": 1.11, "HISS": 1.24, "HSE06, relaxed": 1.02}, "barrier_eV": {"r²SCAN": 1.13, "HSE06": 1.19, "DD-PBE0": 1.26, "HISS": 1.41, "HSE06, relaxed": 1.19}, "barrier's_range_across_methods": {"eV": 0.28, "percent_of_their_mean": 23}, "zero-point_change_eV": -0.07, "other_saddles_that_slow_it": [{"over_r²SCAN's_highest_eV": {"r²SCAN": -0.01, "HSE06": 0.0, "DD-PBE0": 0.0, "HISS": -0.02}, "imaginary_wavenumber_cm⁻¹": 90, "zero-point_change_eV": -0.07, "prefactor_THz": {"100 °C": 150.0, "250 °C": 120.0, "400 °C": 110.0}}], "rates": {"100 °C": {"prefactor_THz": 160.0, "log10_of_the_rate_per_second": {"r²SCAN": -1.3, "HSE06": -2.1, "DD-PBE0": -3.1, "HISS": -5.0, "HSE06, relaxed": -2.1}, "range_in_decades": 3.7}, "250 °C": {"prefactor_THz": 120.0, "log10_of_the_rate_per_second": {"r²SCAN": 3.0, "HSE06": 2.4, "DD-PBE0": 1.7, "HISS": 0.3, "HSE06, relaxed": 2.4}, "range_in_decades": 2.6}, "400 °C": {"prefactor_THz": 110.0, "log10_of_the_rate_per_second": {"r²SCAN": 5.3, "HSE06": 4.9, "DD-PBE0": 4.3, "HISS": 3.3, "HSE06, relaxed": 4.9}, "range_in_decades": 2.0}}, "notes": ["Its rates count the other saddle given too, while the barrier and the prefactor beside them are those of r²SCAN's highest alone. A height over it is from single points at both saddles, as the search left them, with spin tested only at a narrow gap. Relaxed HSE06 takes HSE06's."]}, {"hop": "the spare oxide ion moves on", "the_spare's_place_moves,_whichever_O_takes_it,_by_Å": 4.47, "saddles_on_the_way": 3, "film's_change": {"furthest_move": "O by 2.44 Å", "move_over_0.5_Å": "4 O, 1 Ga and 2 Zn", "bonds_broken": "2 In–O and 2 Ga–O", "bonds_made": "3 In–O and 2 Ga–O"}, "saddle": {"its_unstable_mode_moves_most": "O", "moving_O's_metals": "Zn at 1.87 Å (4 O), Zn at 1.96 Å (4 O), Ga at 2.09 Å (5 O), In at 2.44 Å (6 O)", "atoms_within_3.5_Å_of_the_moving_O_xyz": "O 0.00 0.00 0.00; Zn 1.39 -1.25 -0.06; Zn -1.96 -0.17 0.00; Ga 0.03 1.95 -0.77; O 0.55 2.09 1.10; In 0.39 0.31 2.38; O -1.79 1.69 -0.62; O 1.30 -1.70 1.83; O 3.01 0.00 0.03; O 1.87 2.09 -1.35; O -2.54 -1.22 -1.51; O 1.24 -2.52 -1.56; O -2.78 -0.71 1.61; In 2.65 1.98 0.72; O -0.92 -3.29 0.42", "imaginary_wavenumber_cm⁻¹": 101}, "end": {"it_is": "an oxide ion", "its_anions": [{"atom": "O", "its_metals_(and_how_many_O_each_has)": "Zn at 1.88 Å (4 O), Zn at 1.89 Å (4 O), Ga at 1.90 Å (6 O)", "Bader_charge_e": -1.29}]}, "end_over_the_start_eV": {"r²SCAN": 1.05, "HSE06": 1.15, "DD-PBE0": 1.19, "HISS": 1.3, "HSE06, relaxed": 1.14}, "barrier_eV": {"r²SCAN": 1.47, "HSE06": 1.56, "DD-PBE0": 1.59, "HISS": 1.68, "HSE06, relaxed": 1.57}, "barrier's_range_across_methods": {"eV": 0.21, "percent_of_their_mean": 14}, "zero-point_change_eV": -0.02, "rates": {"100 °C": {"prefactor_THz": 10.0, "log10_of_the_rate_per_second": {"r²SCAN": -6.8, "HSE06": -8.1, "DD-PBE0": -8.5, "HISS": -9.7, "HSE06, relaxed": -8.1}, "range_in_decades": 2.9}, "250 °C": {"prefactor_THz": 9.4, "log10_of_the_rate_per_second": {"r²SCAN": -1.2, "HSE06": -2.1, "DD-PBE0": -2.4, "HISS": -3.2, "HSE06, relaxed": -2.1}, "range_in_decades": 2.1}, "400 °C": {"prefactor_THz": 9.1, "log10_of_the_rate_per_second": {"r²SCAN": 2.0, "HSE06": 1.2, "DD-PBE0": 1.0, "HISS": 0.4, "HSE06, relaxed": 1.2}, "range_in_decades": 1.6}}}], "barriers_of_the_other_hops_that_were_found,_in_r²SCAN_at_the_lower_cutoff_eV": [1.6, 1.68, 2.03, 2.29, 2.49], "notes": ["While its hops were searched, it settled 0.84 eV under the first search's lowest form, in r²SCAN, and they start from there.", "In r²SCAN, another charge's lowest form lies under the top of every hop that was found, so it may sooner change its charge. Doing so in place may take more."]}, {"charge": "0", "start": {"it_is": "a peroxide ion", "bonds": ["O–O at 1.481 Å"], "its_anions": [{"atom": "O", "its_metals_(and_how_many_O_each_has)": "Ga at 1.87 Å (4 O), Zn at 1.95 Å (5 O)", "Bader_charge_e": -0.74}, {"atom": "O", "its_metals_(and_how_many_O_each_has)": "Zn at 1.96 Å (5 O), Zn at 2.19 Å (5 O)", "Bader_charge_e": -0.67}]}, "other_charges'_lowest_forms,_with_electrons_at_the_conduction_edge": {"−1": {"away_Å": 6.6, "over_this_start,_with_that_move_but_no_barrier_eV": {"r²SCAN": -1.79, "HSE06": -1.52, "DD-PBE0": -1.91, "HISS": -1.84, "HSE06, relaxed": -1.66}}, "−2": {"away_Å": 6.4, "over_this_start,_with_that_move_but_no_barrier_eV": {"r²SCAN": -2.78, "HSE06": -3.14, "DD-PBE0": -4.06, "HISS": -3.99, "HSE06, relaxed": -3.17}}}, "search": "36 relaxations at neighbouring places, 21 NEBs and 26 saddles, some of which may be the same", "hops": [{"hop": "the O–O bond passes to another pair of O", "saddles_on_the_way": 2, "film's_change": {"furthest_move": "O by 1.84 Å", "move_over_0.5_Å": "6 O, 3 Zn and 2 Ga", "bonds_broken": "4 Zn–O", "bonds_made": "1 Ga–O and 4 Zn–O"}, "saddle": {"its_unstable_mode_moves_most": "O", "bonds": ["O–O at 1.886 Å"], "its_anions": [{"atom": "O", "its_metals_(and_how_many_O_each_has)": "Zn at 1.91 Å (5 O), Ga at 1.96 Å (5 O), Zn at 2.21 Å (5 O)", "Bader_charge_e": -0.95}, {"atom": "O", "its_metals_(and_how_many_O_each_has)": "Zn at 1.89 Å (5 O), Zn at 2.06 Å (4 O), Zn at 2.24 Å (5 O)", "Bader_charge_e": -0.7}], "moving_O's_metals": "Zn at 1.89 Å (5 O), Zn at 2.06 Å (4 O), Zn at 2.24 Å (5 O)", "atoms_within_3.5_Å_of_the_moving_O_xyz": "O 0.00 0.00 0.00; O 0.37 -1.82 0.31; Zn 1.55 -0.47 -0.97; Zn -2.03 -0.31 0.17; O 0.60 2.05 0.01; Zn 0.35 -0.94 2.01; O -1.66 -0.47 2.09; Ga 1.16 1.94 1.76; O 1.72 0.31 2.39; O -2.06 -2.01 -0.77; O 0.71 -0.65 -2.91; Zn -0.86 -1.82 -2.47; O 3.07 0.79 -1.15; Ga -0.74 -3.35 -0.23", "imaginary_wavenumber_cm⁻¹": 296}, "end": {"it_is": "a peroxide ion", "bonds": ["O–O at 1.487 Å"], "its_anions": [{"atom": "O", "its_metals_(and_how_many_O_each_has)": "Zn at 1.91 Å (4 O), Ga at 1.98 Å (5 O)", "Bader_charge_e": -0.7}, {"atom": "O", "its_metals_(and_how_many_O_each_has)": "Zn at 1.96 Å (5 O), Zn at 2.12 Å (5 O), Zn at 2.18 Å (4 O)", "Bader_charge_e": -0.7}]}, "end_over_the_start_eV": {"r²SCAN": 0.05, "HSE06": -0.01, "DD-PBE0": -0.03, "HISS": -0.08, "HSE06, relaxed": -0.01}, "barrier_eV": {"r²SCAN": 1.25, "HSE06": 1.71, "DD-PBE0": 1.84, "HISS": 2.13, "HSE06, relaxed": 1.71}, "barrier's_range_across_methods": {"eV": 0.88, "percent_of_their_mean": 51}, "zero-point_change_eV": -0.04, "rates": {"100 °C": {"prefactor_THz": 11.0, "log10_of_the_rate_per_second": {"r²SCAN": -3.9, "HSE06": -10.1, "DD-PBE0": -11.8, "HISS": -15.8, "HSE06, relaxed": -10.1}, "range_in_decades": 11.9}, "250 °C": {"prefactor_THz": 8.6, "log10_of_the_rate_per_second": {"r²SCAN": 0.9, "HSE06": -3.5, "DD-PBE0": -4.8, "HISS": -7.6, "HSE06, relaxed": -3.6}, "range_in_decades": 8.5}, "400 °C": {"prefactor_THz": 7.9, "log10_of_the_rate_per_second": {"r²SCAN": 3.5, "HSE06": 0.1, "DD-PBE0": -0.9, "HISS": -3.1, "HSE06, relaxed": 0.1}, "range_in_decades": 6.6}}}], "barriers_of_the_other_hops_that_were_found,_in_r²SCAN_at_the_lower_cutoff_eV": [1.33, 1.35, 1.62, 1.62, 1.67], "notes": ["r²SCAN's search found a way at about 0.94 eV on which its charge or spin doesn't stay in place, and which isn't counted.", "r²SCAN's search also met a minimum 0.14 eV under the start, with the defect 3.4 Å away and 4 of the atoms moved by over 0.5 Å.", "In r²SCAN, HSE06, DD-PBE0, HISS and relaxed HSE06, another charge's lowest form lies under the top of every hop that was found, so it may sooner change its charge in a film that has free electrons. Doing so in place may take more."]}], "note_on_the_runs": "A run of rough relaxations has up to four, with the time of all and the steps of the longest.", "run_times": ["rough r²SCAN relaxations of a search, in our DFT code, 27 runs (169 atoms): 236 to 3,035 s each on 4 vCPUs (AMD EPYC, Intel Xeon).", "rough r²SCAN bands, with their saddles and descents, in our DFT code, 52 runs (169 atoms): 243 to 9,417 s each on 4 vCPUs (AMD EPYC, AMD EPYC 9755, Intel Xeon).", "r²SCAN saddle search and single point, in our DFT code, 3 runs (169 atoms): 317 to 512 s each on 8 vCPUs (AMD EPYC, AMD EPYC 9755).", "single points in HSE06, DD-PBE0, HISS, with the search for lower states, in our DFT code, 6 runs (169 atoms): 39 to 51 s each on one H100.", "HSE06 saddle search and single point, in our DFT code, 3 runs (169 atoms): 28 to 38 s each on one H100.", "r²SCAN relaxation and single point, in our DFT code, 3 runs (169 atoms): 215 to 261 s each on 8 vCPUs (AMD EPYC, AMD EPYC 9755).", "HSE06 relaxation and single point, in our DFT code, 3 runs (169 atoms): 24 to 25 s each on one H100.", "the whole cell's rough r²SCAN force constants, by finite differences, in our DFT code, 6 runs (169 atoms): 181 to 278 s each on one H100.", "single points in r²SCAN, HSE06, DD-PBE0, HISS, with the search for lower states, in our DFT code, 2 runs (169 atoms): 41 to 46 s each on one H100."]}